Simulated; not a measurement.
{"property": "nucleation of a metal on a surface: a small cluster, flat against heaped", "metal": "Sn", "atoms": 6, "substrate": "Ru(0001), with a quarter layer of O in hcp hollows (2×2)", "series": ["Sn clusters on Ru(0001), with a quarter layer of O in hcp hollows (2×2), by the number of atoms", "Clusters of 6 atoms on Ru(0001), with a quarter layer of O in hcp hollows (2×2), by the metal", "Clusters of 6 Sn atoms, by the substrate"], "slab": "The slab was cut from the bulk crystal, with 4 atomic layers. The lowest 2 are held at the bulk's places. Its cell has 68 atoms.", "method": "Plane-wave PAW DFT, with a dipole correction, a 3×3 k-mesh and 0.15 eV of Gaussian smearing, from which the energies are extrapolated to none. r²SCAN+rVV10 (cutoff 570 eV) chose the structures. RPBE (510 eV) and PBEsol (510 eV) relaxed those again wherever they give a value, with no wider search. All are on r²SCAN+rVV10's lattice. In the DFT code each final energy had a search for lower electronic states with collinear spins, which doesn't try every magnetic order. There is no spin–orbit, zero-point or thermal term, and no vibrations were calculated. The free atom is in each method's lowest state, which needn't be the real atom's.", "search": "The learned potentials PET-MAD-S v1.6.0 and PET-OMat-S v1.0.0 (with D3) and a third one relaxed 550 random, grown and altered starts, and any that split or came within 4.3 Å of its periodic image was dropped. r²SCAN+rVV10 at 450 eV on a 2×2 k-mesh shifted off Γ began to relax 18 of their low structures, and went on with 4, of which 3 had the full settings. A potential also chose some of the relaxations' steps, but every structure here ends on DFT's own forces (at most 0.06 eV/Å, or 0.08 in the other relaxed methods).", "definitions": "A cluster is heaped if an atom sits on top of others, or stands over 1.2 Å above one and clearly further from the slab, so an upright one counts. Any other is called flat, and can be tilted, puckered or even three-dimensional. Either may be a saddle. One under which a bond of the slab has parted counts apart, as reacted. Reactions, alloying and defects weren't searched for. But for their difference, the energies are of the lower of flat and heaped, and a positive binding is a gain.", "known_errors": "This method missed our own marks against measurements. In r²SCAN+rVV10, dimers' binding on metals had a median error of 47% (0.09 eV; always guessing the measured median gives 34%), too strong in 6 of 14, with the right sign in 10 of 11 changes over 0.1 eV. Lone atoms' binding, nearly all on metals, had a median error of 26% (0.53 eV; always guessing the measured median gives 15%), too strong in 21 of 26, with the right sign in 48 of 62 changes over 0.1 eV. Whether the flat cluster of six is the lower gave the observed wetting in 50 of 59 pairs, and wrongly said 'wets' in 9 and 'does not wet' in 0, while guessing that metals alone are wetted gets 50. No nitride, silica or passivated face was among these. A search of twice the effort from another seed, on 25 random pairs of this sort, ended over 0.1 eV lower for 8 of 129 structures and as much higher for 1 (by at most 1.2 eV, or 11% of that one's binding against free atoms). It found 6 forms that the first hadn't, and missed 3. With a denser mesh (and a metal one layer thicker) or a wider sheet, the binding per atom of 12 clusters of four against free atoms moved by at most 0.09 eV (2%). Heaped less flat moved by at most 0.11 eV (10% of its mean size), but for one case whose new search missed the lowest heap, by 2.0 eV.", "doubts": ["Some of these results are doubtful; see the notes after them."], "energies_eV": {"heaped less flat, for the whole cluster (positive if flat is lower)": {"r²SCAN+rVV10": 0.95, "RPBE": 0.73, "PBEsol": 0.99}, "binding per atom, against lone adatoms": {"r²SCAN+rVV10": 0.0, "RPBE": -0.12, "PBEsol": 0.02}, "binding of the last atom, against a lone adatom": {"r²SCAN+rVV10": -0.2, "RPBE": -0.4, "PBEsol": -0.2}, "binding per atom, against free atoms": {"r²SCAN+rVV10": 4.26, "RPBE": 3.34, "PBEsol": 4.4}, "binding against two clusters, of 4 and 2 atoms": {"r²SCAN+rVV10": 0.14, "RPBE": -0.13, "PBEsol": 0.09}, "binding against two clusters, of 3 and 3 atoms": {"r²SCAN+rVV10": -0.63, "RPBE": -0.73, "PBEsol": -0.64}}, "agreement_on_the_sign": {"heaped less flat, for the whole cluster (positive if flat is lower)": "all 3 methods agree", "binding per atom, against lone adatoms": "too close to tell, as a value is within 0.04 eV of zero"}, "structures_in_r²SCAN+rVV10": {"surface_cell_ang": [[10.79, 0.0], [-5.39, 9.34]], "flat": {"shape": "planar", "raised_atoms": 0, "distances_between_neighbours_ang": [3.05, 3.07, 3.07, 3.1, 3.21, 3.25, 3.31], "each_atom's_nearest_in_the_slab_ang": ["Ru 2.67, Ru 2.80, Ru 2.87, O 3.02", "Ru 2.64, Ru 2.81, Ru 2.88", "Ru 2.68, Ru 2.70, O 3.05, O 3.07", "Ru 2.77, Ru 2.79, Ru 2.80, O 3.06, O 3.11", "Ru 2.67, Ru 2.84, O 2.85, Ru 2.97", "Ru 2.63, O 2.72, Ru 2.84, Ru 2.89, O 2.99"], "heights_over_the_clean_slab's_highest_atom_but_H_ang": [1.17, 1.16, 1.2, 1.25, 1.25, 1.14], "largest_move_of_a_slab_atom_but_H_ang": 0.18, "bader_charge_e": 2.37, "atoms'_Hirshfeld_moments_muB": [0.0, 0.0, 0.0, 0.0, 0.0, 0.0], "moment_of_the_cell_muB": 0.0, "work_function_eV": 4.6, "binding_within_the_cluster_lifted_off_and_frozen_eV": 10.76, "binding_of_that_frozen_cluster_to_the_slab_eV": 14.83, "distance_to_its_periodic_image_ang": 4.5, "atoms_from_its_middle_ang": ["Sn -3.06 0.68 -0.02", "Sn -1.45 3.51 -0.03", "Sn 3.22 1.04 0.01", "Sn 0.01 0.82 0.05", "Sn 1.60 -1.85 0.05", "Sn -0.33 -4.21 -0.05"], "nearest_slab_atoms_ang": ["Ru -1.37 -4.69 -2.41", "Ru -1.37 4.69 -2.40", "Ru -4.07 0.00 -2.39", "Ru 2.69 -2.38 -2.33", "Ru 4.07 0.03 -2.32", "Ru 2.75 2.34 -2.32", "O 1.21 -6.21 -1.07", "Ru -0.04 2.33 -2.26", "Ru -1.37 0.04 -2.25", "Ru -2.69 2.32 -2.26", "Ru 1.35 0.00 -2.27", "Ru 0.03 -2.37 -2.26", "Ru 1.35 -4.62 -2.31", "O 4.17 -1.62 -1.14", "O -1.47 -1.65 -1.11", "O 1.42 3.26 -1.13", "Ru 5.31 2.30 -2.34"]}, "heaped": {"shape": "three-dimensional", "raised_atoms": 1, "distances_between_neighbours_ang": [2.91, 2.92, 2.94, 3.01, 3.06, 3.25, 3.27, 3.41], "each_atom's_nearest_in_the_slab_ang": ["Ru 2.64, Ru 2.84, O 2.86", "Ru 2.67, Ru 2.74, Ru 2.78, O 3.02", "Ru 2.57, Ru 2.82, Ru 2.85", "Ru 2.61, Ru 2.80, Ru 2.82, O 2.97", "Ru 4.60", "Ru 2.61, O 2.75, Ru 2.86, Ru 2.89, O 2.98"], "heights_over_the_clean_slab's_highest_atom_but_H_ang": [1.25, 1.14, 1.1, 1.11, 3.33, 1.12], "largest_move_of_a_slab_atom_but_H_ang": 0.19, "bader_charge_e": 1.99, "atoms'_Hirshfeld_moments_muB": [0.0, 0.0, 0.0, 0.0, 0.0, 0.0], "moment_of_the_cell_muB": 0.0, "work_function_eV": 4.29, "binding_within_the_cluster_lifted_off_and_frozen_eV": 11.32, "binding_of_that_frozen_cluster_to_the_slab_eV": 13.31, "distance_to_its_periodic_image_ang": 4.5, "atoms_from_its_middle_ang": ["Sn 0.58 3.08 -0.26", "Sn -1.04 0.48 -0.37", "Sn -2.72 -2.30 -0.41", "Sn 0.69 -2.29 -0.39", "Sn -1.04 -1.44 1.82", "Sn 3.53 2.47 -0.39"], "nearest_slab_atoms_ang": ["Ru -3.69 -2.84 -2.73", "Ru 1.72 -2.83 -2.73", "Ru 4.44 1.84 -2.74", "Ru 0.39 4.19 -2.65", "Ru -0.97 1.86 -2.65", "Ru -2.32 -0.50 -2.58", "O 4.48 4.85 -1.40", "Ru 0.34 -0.52 -2.56", "Ru -0.99 -2.79 -2.58", "Ru 1.73 1.91 -2.58", "Ru 3.01 4.16 -2.63", "O -1.09 5.05 -1.49", "O 1.86 0.24 -1.43", "O -3.84 0.38 -1.49"]}}, "lone_adatom": {"binding_against_the_free_atom_eV": {"r²SCAN+rVV10": 4.26, "RPBE": 3.46, "PBEsol": 4.38}, "in_r²SCAN+rVV10": {"each_atom's_nearest_in_the_slab_ang": ["Ru 2.71, Ru 2.71, Ru 2.72"], "heights_over_the_clean_slab's_highest_atom_but_H_ang": [1.16], "largest_move_of_a_slab_atom_but_H_ang": 0.09, "bader_charge_e": 0.51, "atoms'_Hirshfeld_moments_muB": [0.0], "moment_of_the_cell_muB": 0.0, "work_function_eV": 5.03}}, "free_atom's_unpaired_electrons": {"r²SCAN+rVV10": 2.0, "RPBE": 2.0, "PBEsol": 2.0}, "clean_slab_in_r²SCAN+rVV10": {"work_function_eV": 5.3}, "other_runs": "Those of the lone adatom, the clean slab and the other references are in this pair's record of two atoms, and each smaller cluster's in its own.", "notes_on_the_results": {"doubts": ["With 6 Sn a learned potential gave a lower structure that came too near its periodic image, such as an endless chain, so a larger cell may hold a lower and longer shape.", "The program questioned the state or energy of the free atom in PBEsol (fractionally_occupied_shell).", "The clean slab is magnetic in r²SCAN+rVV10, which may be an artefact, and the energies there include whatever of that magnetism the metal quenches."]}, "run_times": ["relaxations with a learned potential, and not DFT, 5 runs (74 atoms): 1 to 25 s each on one shared H100.", "search for a cluster's structures on the learned potential PET-MAD-S v1.6.0 (74 atoms): 403 s on 8 vCPUs (Intel Xeon).", "search for a cluster's structures on the learned potential PET-OMat-S v1.0.0 (74 atoms): 320 s on 8 vCPUs (Intel Xeon).", "r²SCAN+rVV10 points of a first look at a cluster, in the DFT code, 6 runs (74 atoms): 104 to 335 s each on 8 vCPUs (AMD EPYC, AMD EPYC 9755, Intel Xeon).", "r²SCAN+rVV10 points of a first look at a cluster (first steps chosen on PET-MAD-S v1.6.0, corrected to them), in the DFT code, 8 runs (74 atoms): 95 to 286 s each on 8 vCPUs (AMD EPYC, AMD EPYC 9755, Intel Xeon).", "r²SCAN+rVV10 points of a first look at a cluster (first steps chosen on PET-OMat-S v1.0.0, corrected to them), in the DFT code, 4 runs (74 atoms): 94 to 117 s each on 8 vCPUs (AMD EPYC, Intel Xeon).", "r²SCAN+rVV10 points that relax a cluster, with the search for lower states (first steps chosen on PET-MAD-S v1.6.0, corrected to them), in the DFT code, 2 runs (74 atoms): 2,829 to 7,548 s each on 16 vCPUs (Intel Xeon).", "r²SCAN+rVV10 points that relax a cluster, with the search for lower states, in the DFT code (74 atoms): 1,672 s on 16 vCPUs (AMD EPYC).", "RPBE points that relax a cluster, with the search for lower states (first steps chosen on PET-MAD-S v1.6.0, corrected to them), in the DFT code, 2 runs (74 atoms): 608 to 1,301 s each on 16 vCPUs (Intel Xeon).", "PBEsol points that relax a cluster, with the search for lower states (first steps chosen on PET-MAD-S v1.6.0, corrected to them), in the DFT code, 2 runs (74 atoms): 462 to 639 s each on 16 vCPUs (Intel Xeon).", "r²SCAN+rVV10 single points of a cluster lifted off its slab, with the search for lower states, in the DFT code, 2 runs (6 atoms): 375 to 661 s each on 8 vCPUs (AMD EPYC, Intel Xeon)."]}